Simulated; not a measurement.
{"reaction": "Si(OCH3)3(CH2CH2CH3) + SiH3NHSiH3 → Si(OCH3)2(N(SiH3)2)(CH2CH2CH3) + CH3OH", "site": "SiH3NHSiH3 stands for an imide bridge. The surface is silicon nitride.", "what": "Exchange. It breaks Si–O and H–N, and makes Si–N and H–O.", "about": "In area-selective deposition, unwanted growth often starts at a few sites or flaws of the surface that should stay bare. This is one first reaction at such a site, of a precursor, a fragment of one, an inhibitor, a co-reactant or a by-product. The second reactant is a small molecule that stands for one site of a surface, and its other groups only cap the bonds that would go on into the solid. It's free in the gas, so it lacks the solid's stiffness, crowding and neighbouring sites, and a cap that bends round and binds can set a value or a trend. Each molecule is taken as a monomer, though some dimerise, as many of Al's do. The entropies and rates are those of two free molecules, so they don't give a chance of sticking to a surface. The reaction was listed by rule, so the same pair may react faster in another way, and its molecules may never have been made. A complex may be held by a cap, and needn't be the lowest. Formulas show which atoms were joined at the start, and no multiple bonds.", "method": {"program": "PySCF 2.15.1, in Gaussian basis sets with density fitting. Elements beyond Kr have scalar-relativistic core potentials, and lighter ones no relativity.", "search": "The learned potential OrbMol-v2 searched each molecule's shapes, conformers and spins. It sought the path from random guesses with the bonds half made, and by drawing the free molecules together, and followed each saddle down on both sides. Isomers of one complex are taken to interconvert freely.", "structures": "The lowest few forms of each molecule and the lowest path's saddles were relaxed in ωB97X-D3(BJ), in def2-TZVP with def2-SVP on C and H. So were that path's intermediates, and the reactants' complex and the deepest one where the potential binds them by over 34 kJ/mol, in one whole spin. That functional also gave the harmonic vibrations (by finite differences), the dipoles, the Mayer bond orders and the Hirshfeld charges, whose free atoms are spherical, spin-restricted Hartree–Fock ones.", "energies": "Single points on those structures in def2-TZVPD, with no counterpoise correction. ωB97M-V is the main method, and each molecule has the spin that is lowest in it. Open shells are unrestricted, and so is a singlet saddle, pair's complex or molecule with a partly filled d shell, where ωB97X-D3(BJ) finds that lower. Those states were tested for stability only in that functional, from which the others start. The d⁰ molecules of Cr, Ru and Os were tested too, unless a doubt says otherwise, but are taken as open shells only where all four functionals prefer that by 8 kJ/mol or more, since exact exchange favours it. Other singlet molecules are restricted and untested. r²SCAN has no exact exchange, and usually puts barriers too low. Spin–orbit coupling is left out, but for the levels of free O, OH and halogen atoms, which are from separate first-order PBE0 runs in our DFT code.", "thermal_terms": "Ideal gases at 1 bar, of rigid rotors with unscaled harmonic vibrations, each in one conformer. The entropy of modes under about 100 cm⁻¹ is damped by Grimme's formula. All the methods share these terms.", "rates": "Transition-state theory from the free reactants over each saddle, with Eckart's tunnelling. That is in series with their meeting, as hard spheres 5 Å across, and with the products' parting, by detailed balance with such a meeting (or for a single product, with its falling apart at kT/h). They're forward rates, in the limit of high pressure, with any complex in a steady state. An error of 10 kJ/mol changes one eightfold at 300 °C. The shared entropies' error can be tenfold too, and isn't in the spread."}, "known_errors": ["Against measurements on small molecules, ωB97M-V missed three of our five marks. Its reaction enthalpies are off by 7 kJ/mol on average (8%) in 27 cases with no transition metal, which passed, and by 20 (24%) in 14 with one, which missed. Its 16 rates of abstraction are off threefold on average, which passed. Its 12 other rates are off twentyfold, and their changes between like cases by 106%, which missed. The worst are its only two of transition metals: Ti(NMe2)4 with NH3 is ten million times too slow, for no known reason, and Fe(CO)4 with H2, which changes spin, 20,000 times too fast. Its 20 activation energies are off by 7 kJ/mol (42%), which missed. In that order CCSD(T), which lacks that Ti case, is off by 6%, 16%, elevenfold, eightfold and 21%. Four more cases have no calculated rate. Nearly all the rates are of silanes and germanes, and none is of Mo, W, Ru, Rh or Ir, nor of an exchange between centres, a silylation, an addition to an oxo or a transfer of O.", "In 47 random cases with a rate, most of them small, a separate search from other random starts gave one over ten times higher in 1 (2%), by 300,000 times, and over ten times lower in 2.", "DFT refines only the potential's lowest saddle for a stage, unless that fails. ", "No site's model was checked against a measurement on a surface. So a small difference between two sites may be chance."], "molecules": {"Si(OCH3)3(CH2CH2CH3)": {"spin": "singlet", "reacting_bonds": ["Si–O 1.64 Å, order 1.21"], "charges_e": ["Si +0.51"], "dipole_D": 1.36, "symmetry_number": 1}, "SiH3NHSiH3": {"spin": "singlet", "reacting_bonds": ["H–N 1.01 Å, order 0.91"], "dipole_D": 0.92, "symmetry_number": 2}, "Si(OCH3)2(N(SiH3)2)(CH2CH2CH3)": {"spin": "singlet", "reacting_bonds": ["Si–N 1.72 Å, order 1.07"], "charges_e": ["Si +0.49"], "dipole_D": 1.59, "symmetry_number": 1}, "CH3OH": {"spin": "singlet", "reacting_bonds": ["H–O 0.96 Å, order 0.98"], "dipole_D": 1.78, "symmetry_number": 1}}, "reaction_enthalpy_at_298_K_kJ_mol": {"ωB97M-V": 21.7, "PW6B95-D3(BJ)": 20.2, "PBE0-D3(BJ)": 17.3, "r²SCAN-D4": 24.7, "range": "7.4 kJ/mol, 35% of their mean size", "signs": "agree"}, "of_which_zero_point_kJ_mol": 1.1, "reaction_entropy_at_298_K_J_mol_K": -23.3, "ωB97M-V_reaction_free_energy_at_1_bar_kJ_mol": {"100 °C": 30.2, "200 °C": 32.1, "300 °C": 33.9, "400 °C": 35.7}, "paths": [{"whole_spin": "singlet", "tries": 200, "path": "The lowest found. A lower one may exist.", "stages": [{"imaginary_mode_cm-1": "754i", "enthalpy_over_the_free_reactants_at_298_K_kJ_mol": {"ωB97M-V": 124.0, "PW6B95-D3(BJ)": 121.1, "PBE0-D3(BJ)": 116.1, "r²SCAN-D4": 119.0, "range": "7.9 kJ/mol, 7% of their mean size", "signs": "agree"}, "of_which_zero_point_kJ_mol": 1.9, "entropy_at_298_K_J_mol_K": -224.5, "parting": ["Si–O 1.82 Å, order 0.75", "H–N 1.45 Å, order 0.28"], "forming": ["Si–N 1.99 Å, order 0.71", "H–O 1.09 Å, order 0.62"], "charge_on_the_first_reactants_atoms_e": 0.15, "structure_Å": "C 0.00 0.00 0.00; H 0.17 -0.60 0.91; H -0.51 0.93 0.30; H 0.99 0.28 -0.41; C -0.83 -0.78 -1.02; H -0.96 -0.17 -1.93; H -0.28 -1.67 -1.35; C -2.21 -1.20 -0.48; H -2.07 -1.89 0.37; H -2.73 -0.32 -0.06; Si -3.27 -1.99 -1.81; O -3.58 -3.52 -1.13; C -2.53 -4.30 -0.61; H -2.66 -5.35 -0.92; H -1.53 -3.97 -0.94; H -2.54 -4.28 0.50; O -5.08 -1.79 -1.88; C -6.07 -2.79 -2.12; H -7.06 -2.30 -2.15; H -5.88 -3.30 -3.08; H -6.02 -3.52 -1.31; O -2.52 -2.45 -3.22; C -2.29 -3.74 -3.73; H -2.38 -3.70 -4.83; H -3.01 -4.47 -3.34; H -1.27 -4.09 -3.48; Si -3.06 -0.28 -4.42; H -3.75 -1.30 -5.25; H -3.46 1.04 -4.99; H -1.59 -0.37 -4.59; N -3.61 -0.27 -2.76; H -4.87 -0.94 -2.54; Si -3.74 1.26 -1.97; H -4.46 2.24 -2.82; H -4.53 1.09 -0.71; H -2.42 1.85 -1.61"}], "lowest_complexes_found": [{"what": "the reactants' complex", "enthalpy_over_the_free_reactants_at_298_K_kJ_mol": {"ωB97M-V": -31.0, "PW6B95-D3(BJ)": -30.0, "PBE0-D3(BJ)": -31.3, "r²SCAN-D4": -30.0, "range": "1.3 kJ/mol, 4% of their mean size", "signs": "agree"}, "entropy_at_298_K_J_mol_K": -168.0, "parting": ["Si–O 1.65 Å, order 1.12", "H–N 1.02 Å, order 0.89"], "forming": ["Si–N 3.78 Å, order 0.00", "H–O 2.05 Å, order 0.00"], "charge_on_the_first_reactants_atoms_e": 0.1}]}], "rates": {"°C": [100, 200, 300, 400], "log10_rate_constant_cm3_per_molecule_and_s": {"ωB97M-V": [-35.2, -31.3, -28.7, -26.9], "PW6B95-D3(BJ)": [-34.8, -31.0, -28.5, -26.7], "PBE0-D3(BJ)": [-34.1, -30.5, -28.0, -26.3], "r²SCAN-D4": [-34.5, -30.8, -28.3, -26.5], "range": [1.1, 0.8, 0.7, 0.6]}, "ωB97M-V_log10_chance_per_collision": [-25.7, -21.9, -19.3, -17.5], "ωB97M-V_limited_at_300_°C_by": "a saddle", "ωB97M-V_tunnelling_factor_at_the_highest_saddle": [1.5, 1.3, 1.2, 1.1]}, "run_times": ["search over shapes, conformers and spins, with the learned potential OrbMol-v2, 2 runs (26 to 30 atoms): 118 to 281 s each on 16 vCPUs (AMD EPYC).", "ωB97X-D3(BJ) relaxations and vibrations, and single points in four functionals, in PySCF (26 atoms): 1,726 s on 8 vCPUs (AMD EPYC).", "search over shapes, conformers and spins, with the learned potential OrbMol-v2, 2 runs (6 to 10 atoms): 12 to 15 s each on 4 vCPUs (AMD EPYC).", "ωB97X-D3(BJ) relaxations and vibrations, and single points in four functionals, in PySCF, 2 runs (6 to 10 atoms): 31 to 154 s each on 4 vCPUs (AMD EPYC, Intel Xeon).", "ωB97X-D3(BJ) relaxations and vibrations, and single points in four functionals, in PySCF (30 atoms): 2,194 s on 16 vCPUs (AMD EPYC).", "search for a reaction's path, with the learned potential OrbMol-v2, 2 runs (36 atoms): 1,523 to 1,617 s each on 16 vCPUs (AMD EPYC).", "ωB97X-D3(BJ) saddle search and vibrations, and single points in four functionals, in PySCF (36 atoms): 5,165 s on 32 vCPUs (AMD EPYC).", "ωB97X-D3(BJ) relaxation of a complex, its vibrations, and single points in four functionals, in PySCF (36 atoms): 4,262 s on 32 vCPUs (AMD EPYC)."]}